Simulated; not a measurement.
{"formula": "BaIr2GaGe", "space_group": "P4/nmm", "property": "Bader charges", "method": {"name": "r²SCAN, with Bader's analysis of the density", "program": "our DFT code", "known_error": "In our tests on over 100 crystals, our DFT code's and VASP's mean charges of an element differed by 0.01 e in the median, and by about 0.3 e at most, in perchlorates, where our DFT code's match a calculation with all the electrons."}, "notes": ["Sites are numbered by element in the order of the structure's list, and are given only where an element's atoms differ by 0.05 e or more.", "A Bader charge is not an oxidation state: in a salt it's usually smaller, and in an alloy it also counts how the atoms share the space.", "Our own script averages the atoms' charges, and gives any maximum of the density on a bond between two like atoms of a non-metal or metalloid to those atoms.", "Electrons between the atoms, as in an electride, count as an atom's unless the density has a maximum there.", "The values leave out spin–orbit coupling."], "structure": {"origin_choice": 2, "cell": {"a": 4.299, "c": 10.755}, "sites": [["Ba", "2c", 0.25, 0.25, 0.2515], ["Ir", "2a", 0.75, 0.25, 0], ["Ir", "2c", 0.25, 0.25, 0.6295], ["Ga", "2b", 0.75, 0.25, 0.5], ["Ge", "2c", 0.25, 0.25, 0.8808]], "relaxed_in": "r²SCAN", "starting_structure": "a guess, made by putting other elements into a known structure and scaling its cell"}, "values": {"mean_charges_e": {"Ba": 1.25, "Ir": -1.02, "Ga": 0.53, "Ge": 0.25}, "charges_of_unlike_sites_e": {"Ir1": -0.77, "Ir2": -1.27}, "mean_basin_volumes_Å3": {"Ba": 22.7, "Ir": 23.4, "Ga": 14.1, "Ge": 15.7}}, "ground_state": {"method": "r²SCAN", "program": "our DFT code", "energy_above_hull_meV_per_atom": 88, "magnetic_order": "none"}, "run_times": {"this_property": ["Our DFT code, r²SCAN single point with Bader charges (10 atoms, 432 k-points): 46 s on 4 vCPUs (Intel Xeon)."]}}